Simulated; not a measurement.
{"property": "nucleation of a metal on a surface: a small cluster, flat against heaped", "metal": "Fe", "atoms": 2, "substrate": "a free monolayer of MoS₂, with one top S in 16 missing", "series": ["Fe clusters on a free monolayer of MoS₂, with one top S in 16 missing, by the number of atoms", "Clusters of 2 atoms on a free monolayer of MoS₂, with one top S in 16 missing, by the metal", "Clusters of 2 Fe atoms, by the substrate"], "slab": "The sheet has the bulk crystal's lattice, and one atom is held so that it can't drift. Its cell has 47 atoms.", "method": "Plane-wave PAW DFT in our DFT code, with a dipole correction, a 2×2 k-mesh and 0.03 eV of Gaussian smearing, from which the energies are extrapolated to none. r²SCAN+rVV10 (cutoff 510 eV) chose the structures. PBEsol (420 eV) and rev-vdW-DF2 (420 eV) relaxed those again wherever they give a value, with no wider search. All are on r²SCAN+rVV10's lattice. HSE06+D3(BJ) (420 eV) gives single points on r²SCAN+rVV10's structures. In our DFT code each final energy had a search for lower electronic states with collinear spins, which doesn't try every magnetic order. There is no spin–orbit, zero-point or thermal term, and no vibrations were calculated. The free atom is in each method's lowest state, which needn't be the real atom's.", "search": "The learned potentials PET-MAD-S v1.6.0 and PET-OMat-S v1.0.0 (with D3) and a third one relaxed 350 random, grown and altered starts, and any that split or came within 4.3 Å of its periodic image was dropped. r²SCAN+rVV10 at 450 eV on a 1×1 k-mesh shifted off Γ began to relax 16 of their low structures, and went on with 8, of which 4 had the full settings. A potential also chose some of the relaxations' steps, but every structure here ends on DFT's own forces (at most 0.06 eV/Å, or 0.08 in the other relaxed methods).", "definitions": "A cluster is heaped if an atom sits on top of others, or stands over 1.2 Å above one and clearly further from the slab, so an upright one counts. Any other is called flat, and can be tilted, puckered or even three-dimensional. Either may be a saddle. One under which a bond of the slab has parted counts apart, as reacted. Reactions, alloying and defects weren't searched for. But for their difference, the energies are of the lower of flat and heaped, and a positive binding is a gain.", "known_errors": "This method missed our own marks against measurements. In r²SCAN+rVV10, dimers' binding on metals had a median error of 47% (0.09 eV; always guessing the measured median gives 34%), too strong in 6 of 14, with the right sign in 10 of 11 changes over 0.1 eV. Lone atoms' binding, nearly all on metals, had a median error of 26% (0.53 eV; always guessing the measured median gives 15%), too strong in 21 of 26, with the right sign in 48 of 62 changes over 0.1 eV. Whether the flat cluster of six is the lower gave the observed wetting in 50 of 59 pairs, and wrongly said 'wets' in 9 and 'does not wet' in 0, while guessing that metals alone are wetted gets 50. No nitride, silica or passivated face was among these. A search of twice the effort from another seed, on 25 random pairs of this sort, ended over 0.1 eV lower for 8 of 129 structures and as much higher for 1 (by at most 1.2 eV, or 11% of that one's binding against free atoms). It found 6 forms that the first hadn't, and missed 3. With a denser mesh (and a metal one layer thicker) or a wider sheet, the binding per atom of 12 clusters of four against free atoms moved by at most 0.09 eV (2%). Heaped less flat moved by at most 0.11 eV (10% of its mean size), but for one case whose new search missed the lowest heap, by 2.0 eV.", "doubts": ["The lone adatom sits in the cell's one vacancy, so a binding against lone adatoms or smaller clusters sets one cluster on one vacancy against parts that each have their own. It's far weaker than the binding of an atom that arrives over the perfect sheet, and a negative value doesn't mean that the atoms repel.", "Some of these results are doubtful; see the notes after them."], "energies_eV": {"heaped less flat, for the whole cluster (positive if flat is lower)": {"r²SCAN+rVV10": 2.16, "rev-vdW-DF2": 2.21, "HSE06+D3(BJ)": 1.92}, "binding per atom, against lone adatoms": {"r²SCAN+rVV10": -0.54, "PBEsol": -0.18, "rev-vdW-DF2": -0.3, "HSE06+D3(BJ)": -0.94}, "binding of the last atom, against a lone adatom": {"r²SCAN+rVV10": -1.09, "PBEsol": -0.37, "rev-vdW-DF2": -0.61, "HSE06+D3(BJ)": -1.89}, "energy per atom over the bulk metal": {"r²SCAN+rVV10": 1.66, "PBEsol": 1.62, "rev-vdW-DF2": 1.58}, "binding per atom, against free atoms": {"r²SCAN+rVV10": 3.22, "PBEsol": 4.04, "rev-vdW-DF2": 3.45, "HSE06+D3(BJ)": 2.66}}, "agreement_on_the_sign": {"heaped less flat, for the whole cluster (positive if flat is lower)": "all 3 methods agree", "binding per atom, against lone adatoms": "all 4 methods agree"}, "changes_of_form": ["In PBEsol the heaped cluster became flat.", "The methods' values for the flat cluster are of unlike magnetic states, whose atoms' moments sum to 4.9 μB in r²SCAN+rVV10, 4.2 μB in PBEsol, 4.3 μB in rev-vdW-DF2 and 0.3 μB in HSE06+D3(BJ)."], "structures_in_r²SCAN+rVV10": {"surface_cell_ang": [[12.69, 0.0], [-6.35, 10.99]], "flat": {"shape": "a line", "raised_atoms": 0, "distances_between_neighbours_ang": [2.17], "each_atom's_nearest_in_the_slab_ang": ["S 2.32, S 2.32, Mo 2.50", "S 2.38, S 2.38, Mo 2.57, Mo 2.57"], "heights_over_the_clean_slab's_highest_atom_but_H_ang": [0.74, 0.37], "largest_move_of_a_slab_atom_but_H_ang": 0.1, "bader_charge_e": 0.73, "atoms'_Hirshfeld_moments_muB": [2.5, 2.4], "moment_of_the_cell_muB": 4.0, "highest_filled_and_lowest_empty_level_on_the_mesh_from_the_vacuum_eV": [-4.7, -4.26], "binding_within_the_cluster_lifted_off_and_frozen_eV": 1.77, "binding_of_that_frozen_cluster_to_the_slab_eV": 4.67, "distance_to_its_periodic_image_ang": 10.9, "atoms_from_its_middle_ang": ["Fe 0.00 -1.07 0.18", "Fe 0.00 1.07 -0.18"], "nearest_slab_atoms_ang": ["S -1.59 -2.57 -0.57", "S 1.59 -2.57 -0.57", "S -1.57 2.82 -0.56", "S 1.57 2.82 -0.56", "Mo 0.00 -1.73 -2.22", "Mo 1.60 1.04 -2.19", "Mo -1.60 1.04 -2.19", "S 3.15 0.11 -0.62", "Mo 0.00 3.75 -2.14", "S -3.15 0.10 -0.62"]}, "heaped": {"shape": "a line", "raised_atoms": 1, "distances_between_neighbours_ang": [2.22], "each_atom's_nearest_in_the_slab_ang": ["S 3.72", "S 2.25, S 2.27, S 2.33"], "heights_over_the_clean_slab's_highest_atom_but_H_ang": [3.37, 1.29], "largest_move_of_a_slab_atom_but_H_ang": 0.09, "bader_charge_e": 0.74, "atoms'_Hirshfeld_moments_muB": [3.9, 2.7], "moment_of_the_cell_muB": 6.0, "highest_filled_and_lowest_empty_level_on_the_mesh_from_the_vacuum_eV": [-4.39, -3.83], "binding_within_the_cluster_lifted_off_and_frozen_eV": 1.79, "binding_of_that_frozen_cluster_to_the_slab_eV": 2.49, "distance_to_its_periodic_image_ang": 12.2, "atoms_from_its_middle_ang": ["Fe 0.34 0.19 1.04", "Fe -0.34 -0.19 -1.04"], "nearest_slab_atoms_ang": ["S -0.30 1.66 -2.32", "S 1.26 -1.20 -2.29", "S -2.00 -1.24 -2.29", "Mo -0.37 -0.29 -3.87"]}}, "states_in_HSE06+D3(BJ)": {"flat": {"moment_of_the_cell_muB": 0.0, "highest_filled_and_lowest_empty_level_on_the_mesh_from_the_vacuum_eV": [-4.98, -4.0]}, "heaped": {"moment_of_the_cell_muB": 6.0, "highest_filled_and_lowest_empty_level_on_the_mesh_from_the_vacuum_eV": [-4.75, -3.52]}, "clean slab": {"band_edges_from_the_vacuum_on_a_3x3_mesh_through_Gamma_eV": [-6.25, -4.62]}, "D3's_part_of_heaped_less_flat_which_can_jump_with_coordination_eV": 0.45}, "lone_adatom": {"binding_against_the_free_atom_eV": {"r²SCAN+rVV10": 3.76, "PBEsol": 4.22, "rev-vdW-DF2": 3.75, "HSE06+D3(BJ)": 3.6}, "in_r²SCAN+rVV10": {"each_atom's_nearest_in_the_slab_ang": ["Mo 2.56, Mo 2.56, Mo 2.67, S 2.88, S 2.89"], "heights_over_the_clean_slab's_highest_atom_but_H_ang": [0.2], "largest_move_of_a_slab_atom_but_H_ang": 0.17, "bader_charge_e": 0.49, "atoms'_Hirshfeld_moments_muB": [3.3], "moment_of_the_cell_muB": 4.0, "highest_filled_and_lowest_empty_level_on_the_mesh_from_the_vacuum_eV": [-4.87, -4.51]}}, "free_atom's_unpaired_electrons": {"r²SCAN+rVV10": 4.0, "PBEsol": 4.0, "rev-vdW-DF2": 4.0, "HSE06+D3(BJ)": 4.0, "r²SCAN+rVV10 in VASP": 4.0}, "bulk_metal_cohesive_energy_eV": {"r²SCAN+rVV10": 4.88, "PBEsol": 5.66, "rev-vdW-DF2": 5.03}, "clean_slab_in_r²SCAN+rVV10": {"band_edges_from_the_vacuum_on_a_3x3_mesh_through_Gamma_eV": [-6.02, -4.85]}, "notes_on_the_results": {"doubts": ["Only the flat cluster has an atom in the vacancy, so heaped less flat is largely the vacancy's binding, and not a preference of shape.", "The program questioned the state or energy of the flat cluster in HSE06+D3(BJ) (dispersion_reference_change)."]}, "run_times": ["relaxations with a learned potential, and not DFT, 6 runs (48 to 49 atoms): 1 to 7 s each on one shared H100.", "search for a cluster's structures on the learned potential PET-MAD-S v1.6.0, 2 runs (48 to 49 atoms): 139 to 182 s each on 8 vCPUs (AMD EPYC, Intel Xeon).", "search for a cluster's structures on the learned potential PET-OMat-S v1.0.0, 2 runs (48 to 49 atoms): 81 to 114 s each on 8 vCPUs (AMD EPYC, Intel Xeon).", "r²SCAN+rVV10 points of a first look at a cluster, in our DFT code, 8 runs (48 to 49 atoms): 12 to 24 s each on one H100.", "r²SCAN+rVV10 points of a first look at a cluster (first steps chosen on PET-MAD-S v1.6.0, corrected to them), in our DFT code, 9 runs (48 to 49 atoms): 18 to 35 s each on one H100.", "r²SCAN+rVV10 points of a first look at a cluster (first steps chosen on PET-OMat-S v1.0.0, corrected to them), in our DFT code, 5 runs (48 to 49 atoms): 18 to 30 s each on one H100.", "r²SCAN+rVV10 points that relax a cluster (first steps chosen on PET-MAD-S v1.6.0, corrected to them), in our DFT code, 3 runs (48 to 49 atoms): 20 to 35 s each on one H100.", "r²SCAN+rVV10 points that relax a cluster, in our DFT code, 4 runs (48 to 49 atoms): 14 to 27 s each on one H100.", "r²SCAN+rVV10 points that relax a cluster (first steps chosen on PET-OMat-S v1.0.0, corrected to them), in our DFT code, 4 runs (48 to 49 atoms): 15 to 24 s each on one H100.", "r²SCAN+rVV10 points that relax a cluster, with the search for lower states (first steps chosen on PET-MAD-S v1.6.0, corrected to them), in our DFT code, 3 runs (48 to 49 atoms): 35 to 48 s each on one H100.", "r²SCAN+rVV10 points that relax a cluster, with the search for lower states, in our DFT code, 2 runs (49 atoms): 31 to 55 s each on one H100.", "PBEsol points that relax a cluster, with the search for lower states (first steps chosen on PET-MAD-S v1.6.0, corrected to them), in our DFT code, 2 runs (48 to 49 atoms): 31 to 33 s each on one H100.", "rev-vdW-DF2 points that relax a cluster, with the search for lower states (first steps chosen on PET-MAD-S v1.6.0, corrected to them), in our DFT code, 2 runs (48 to 49 atoms): 34 to 65 s each on one H100.", "HSE06+D3(BJ) single point of a cluster on its slab, with the search for lower states, in our DFT code, 3 runs (48 to 49 atoms): 44 to 120 s each on one H100.", "r²SCAN+rVV10 single points of a cluster lifted off its slab, with the search for lower states, in our DFT code, 2 runs (2 atoms): 16 to 17 s each on one H100.", "PBEsol points that relax a cluster, with the search for lower states, in our DFT code, 2 runs (49 atoms): 21 to 45 s each on one H100.", "rev-vdW-DF2 points that relax a cluster, with the search for lower states, in our DFT code (49 atoms): 27 s on one H100.", "r²SCAN+rVV10 relaxation of a clean slab in our DFT code (47 atoms): 125 s on 16 vCPUs (AMD EPYC).", "test of whether clusters break a slab's bonds, on the learned potential PET-MAD-S v1.6.0 (51 atoms): 73 s on 4 vCPUs (Intel Xeon).", "test of whether clusters break a slab's bonds, on the learned potential PET-OMat-S v1.0.0 (51 atoms): 57 s on 4 vCPUs (Intel Xeon).", "r²SCAN+rVV10 points that relax a cluster, with the search for lower states (first steps chosen on PET-OMat-S v1.0.0, corrected to them), in our DFT code (48 atoms): 33 s on one H100.", "PBEsol relaxation of a clean slab in our DFT code, 2 runs (47 atoms): 14 to 40 s each on 16 vCPUs (AMD EPYC).", "rev-vdW-DF2 relaxation of a clean slab in our DFT code, 2 runs (47 atoms): 23 to 50 s each on 16 vCPUs (AMD EPYC).", "r²SCAN+rVV10 single point of a clean slab, with the search for lower states, in our DFT code (47 atoms): 149 s on 16 vCPUs (AMD EPYC).", "r²SCAN+rVV10 states of a free atom in our DFT code (1 atoms): 74 s on 8 vCPUs (AMD EPYC).", "r²SCAN+rVV10 relaxation of a bulk metal in our DFT code (1 atoms): 10 s on 8 vCPUs (AMD EPYC).", "r²SCAN+rVV10 single point of a clean slab, for its band edges, in our DFT code (47 atoms): 10 s on one H200.", "PBEsol single point of a clean slab, with the search for lower states, in our DFT code (47 atoms): 35 s on 16 vCPUs (AMD EPYC).", "PBEsol states of a free atom in our DFT code (1 atoms): 20 s on 8 vCPUs (AMD EPYC).", "PBEsol relaxation of a bulk metal in our DFT code (1 atoms): 8 s on 8 vCPUs (AMD EPYC).", "rev-vdW-DF2 single point of a clean slab, with the search for lower states, in our DFT code (47 atoms): 39 s on 16 vCPUs (AMD EPYC).", "rev-vdW-DF2 states of a free atom in our DFT code (1 atoms): 234 s on 8 vCPUs (AMD EPYC).", "rev-vdW-DF2 relaxation of a bulk metal in our DFT code (1 atoms): 9 s on 8 vCPUs (AMD EPYC).", "HSE06+D3(BJ) single point of a clean slab, with the search for lower states, in our DFT code (47 atoms): 30 s on one H100.", "HSE06+D3(BJ) states of a free atom in our DFT code (1 atoms): 105 s on 8 vCPUs (AMD EPYC 9755).", "HSE06+D3(BJ) single point of a clean slab, for its band edges, in our DFT code (47 atoms): 10 s on one H100."]}